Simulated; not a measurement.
{"formula": "GdPdSbO6", "space_group": "P312", "property": "orbital make-up of the electronic states", "method": {"name": "r²SCAN, with Löwdin's projections of the states", "program": "our DFT code", "known_error": "In our tests on 61 crystals, our DFT code and VASP agreed within 0.05 eV on a centre and 1 point on a share nine times in ten, but another choice of orbitals often changes a share by 10 to 60% of itself, and typically moves a centre by 0.1 eV, or by 0.3 for an early metal's d and 0.7 for a metal's p."}, "notes": ["Our DFT code projects the states on free atoms' orbitals, made orthogonal by Löwdin's method, and our own script averages over energy, so counts and shares are approximate.", "A shell's centre is the mean energy of the middle 80% of its filled states, over all its element's atoms, and its marks are the means around their 10% and 90% points. Its count includes its share of the bonds, so a formally empty shell has one too.", "What a shell has below the lowest energy that is counted, as in the 2s bands of N, O and F, is left out, so its count can be short.", "r²SCAN puts Gd's filled 4f states about 3 eV too high, and its empty ones too low.", "Energies are from the valence-band top, and states are counted down to −12 eV, or −17 for Sb 5s. A shell may have gaps between its marks, so its centre is a mean and needn't be a level. Weight in a distant band can pull a mark far out, and the centre too.", "The shares of the highest filled and the lowest empty state are means over any states that are degenerate with them. Those within 0.3 eV can differ, since a flatter band nearby can outweigh that state.", "The rest of the states lies in shells that aren't named, such as most elements' outer s, or in no orbital, as between the atoms. Most metals' empty p shells aren't projected on, so their neighbours' counts and shares take in part of that weight.", "The d shell of Gd is wide enough to take in part of the neighbours' states, so its weight in the filled states can be too high.", "These states are calculated without spin–orbit coupling, which would split Gd 4f and Sb 5p.", "The remaining notes are on the crystal's structure and ground state.", "The gap in r²SCAN is typically 20 to 30% too narrow, by our tests.", "r²SCAN can choose the wrong magnetic order, or give one to a crystal that really has none."], "caution": "The crystal's structure or ground state is in some doubt; see the notes after the results.", "structure": {"cell": {"a": 5.199, "c": 4.969}, "sites": [["Gd", "1a", 0, 0, 0], ["Pd", "1d", "1/3", "2/3", 0.5], ["Sb", "1f", "2/3", "1/3", 0.5], ["O", "6l", 0.3607, 0.0015, 0.28]], "relaxed_in": "r²SCAN", "starting_structure": "a guess, made by putting other elements into another crystal's structure, and relaxing or resizing it with learned potentials"}, "values": {"filled_shells": {"Gd 5d": {"electrons_per_atom": 1.0, "centre_eV": -3.11, "lower_mark_eV": -5.7, "upper_mark_eV": -1.0}, "Gd 4f": {"electrons_per_atom": 7.1, "centre_eV": -2.76, "lower_mark_eV": -3.1, "upper_mark_eV": -2.2}, "Pd 4d": {"electrons_per_atom": 7.8, "centre_eV": -3.55, "lower_mark_eV": -5.8, "upper_mark_eV": -0.5}, "Sb 5s": {"electrons_per_atom": 0.7, "centre_eV": -7.77, "lower_mark_eV": -8.1, "upper_mark_eV": -4.4}, "Sb 5p": {"electrons_per_atom": 1.0, "centre_eV": -4.71, "lower_mark_eV": -5.9, "upper_mark_eV": -2.1}, "O 2p": {"electrons_per_atom": 4.9, "centre_eV": -2.66, "lower_mark_eV": -5.6, "upper_mark_eV": -0.7}}, "shares_within_0.3_eV_of_the_valence_band_top_percent": {"O 2p": 70, "Pd 4d": 25, "Gd 4f": 1, "Gd 5d": 1, "the rest": 2}, "shares_within_0.3_eV_of_the_conduction_band_bottom_percent": {"Pd 4d": 42, "O 2p": 42, "Gd 5d": 4, "Sb 5p": 2, "Gd 4f": 1, "the rest": 9}, "shares_of_the_highest_filled_state_percent": {"O 2p": 70, "Pd 4d": 26, "Gd 4f": 2, "Gd 5d": 1, "the rest": 2}, "shares_of_the_lowest_empty_state_percent": {"Pd 4d": 44, "O 2p": 38, "Gd 5d": 6, "Sb 5p": 2, "the rest": 10}, "other_spins_edge_below_the_valence_band_top_eV": 0.02, "other_spins_edge_above_the_conduction_band_bottom_eV": 0.06, "top_and_bottom_have_opposite_spins": false}, "ground_state": {"method": "r²SCAN", "program": "our DFT code", "energy_above_hull_meV_per_atom": 0, "magnetic_order": "ferromagnetic", "kind_of_order_is_decided_in_this_method": false}, "notes_on_the_results": {"notes": ["The remaining notes are on the crystal's structure and ground state.", "The magnetic order is undecided, since the lowest states are too close to rank with confidence."]}, "run_times": {"this_property": ["Our DFT code, r²SCAN single point with density of states (9 atoms, 180 k-points, 1,584-point k-mesh for the density of states, spin-polarised): 29 s on 16 vCPUs (AMD EPYC)."]}}